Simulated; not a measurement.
{"formula": "Ca6N2Se3", "space_group": "R-3c", "property": "Bader charges", "method": {"name": "r²SCAN, with Bader's analysis of the density", "program": "our DFT code", "known_error": "In our tests on over 100 crystals, our DFT code's and VASP's mean charges of an element differed by 0.01 e in the median, and by about 0.3 e at most, in perchlorates, where our DFT code's match a calculation with all the electrons."}, "notes": ["Sites are numbered by element in the order of the structure's list, and are given only where an element's atoms differ by 0.05 e or more.", "A Bader charge is not an oxidation state: in a salt it's usually smaller, and in an alloy it also counts how the atoms share the space.", "Our own script averages the atoms' charges, and gives any maximum of the density on a bond between two like atoms of a non-metal or metalloid to those atoms.", "The remaining notes are on the crystal's structure and ground state.", "The gap in r²SCAN is typically 20 to 30% too narrow, by our tests."], "structure": {"cell": {"a": 11.372, "c": 12.855}, "sites": [["Ca", "36f", 0.0219, 0.1667, 0.3822], ["N", "6a", 0, 0, 0.25], ["N", "6b", 0, 0, 0], ["Se", "18e", 0.3741, 0, 0.25]], "relaxed_in": "r²SCAN", "starting_structure": "a guess, made by putting other elements into another crystal's structure, and relaxing or resizing it with learned potentials"}, "values": {"mean_charges_e": {"Ca": 1.44, "N": -1.98, "Se": -1.55}, "charges_of_unlike_sites_e": {"N1": -2.02, "N2": -1.95}, "mean_basin_volumes_Å3": {"Ca": 13.7, "N": 19.8, "Se": 39.3}}, "ground_state": {"method": "r²SCAN", "program": "our DFT code", "energy_above_hull_meV_per_atom": 0, "magnetic_order": "none"}, "run_times": {"this_property": ["Our DFT code, r²SCAN single point with Bader charges (22 atoms, 108 k-points): 21 s on 4 vCPUs (AMD EPYC)."]}}